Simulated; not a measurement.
{"series": "Adsorption of the hydrides of C, N, O and F on Si(100)-(2×1), with one OH and one H on each dimer, and every OH on the same side of the row", "what_changes": "the element", "about": "These values are gathered from the members' own records, and the series may have further members that aren't given here. A pair of members is compared in the methods that have both. The methods disagree on it if two put it in opposite orders, each by more than any stated margin, and it's otherwise too close to tell if one is within that margin. Signs are counted likewise. A percentage is null where the mean size is within the margin. Agreement between methods doesn't show that they're right.", "quantities": [{"quantity": "adsorption energy, in eV", "methods_and_checks": ["Plane-wave PAW DFT, with one adsorbate in a periodic slab's cell. A learned potential proposed the poses, r²SCAN+rVV10 relaxed the best, and the other functionals took its lowest structure, which they relaxed again on metals and left as it was elsewhere, so another form may be lower in them. Each value is for the lowest structure found in which the adsorbate stays whole, counted from the clean slab and the free adsorbate, and is negative for binding. A member that reacted in every start, or in effect in its lowest structure, is missing. Reactions weren't searched for and no barrier was calculated, so a member with no remark on a lower product may be only metastable too. Members can also differ in their cell, as each one's coverage shows, and unlike surfaces in their slab's thickness and in how fully they're ended."], "members": [{"member": "CH4", "note": "0.8 per nm²; no bond to the surface; counted from a metastable form of the clean slab; its class is unchecked against measurements", "r²SCAN+rVV10": -0.14, "rev-vdW-DF2": -0.12, "RPBE-D3": -0.14, "HSE06-D3": -0.15, "ωB97M-V": -0.15}, {"member": "NH3", "note": "0.8 per nm²; hydrogen-bonded; counted from a metastable form of the clean slab; its class is unchecked against measurements", "r²SCAN+rVV10": -0.72, "rev-vdW-DF2": -0.7, "RPBE-D3": -0.66, "HSE06-D3": -0.71, "ωB97M-V": -0.63}, {"member": "H2O", "note": "0.8 per nm²; hydrogen-bonded; counted from a metastable form of the clean slab; its class is unchecked against measurements", "r²SCAN+rVV10": -0.7, "rev-vdW-DF2": -0.66, "RPBE-D3": -0.58, "HSE06-D3": -0.66, "ωB97M-V": -0.63}, {"member": "HF", "note": "0.8 per nm²; hydrogen-bonded; counted from a metastable form of the clean slab; its class is unchecked against measurements", "r²SCAN+rVV10": -0.73, "rev-vdW-DF2": -0.7, "RPBE-D3": -0.61, "HSE06-D3": -0.69, "ωB97M-V": -0.66}], "agreement": {"margin": 0.05, "all methods": {"on_each_member's_sign": {"agree": 4, "disagree": 0}, "on_each_pair's_order": {"agree": 3, "disagree": 0, "too_close_to_tell": 3}}, "rev-vdW-DF2 against r²SCAN+rVV10": {"on_each_member's_sign": {"agree": 4, "disagree": 0}, "on_each_pair's_order": {"agree": 3, "disagree": 0, "too_close_to_tell": 3}, "mean_difference": 0.0275, "mean_absolute_difference_as_percent_of_the_mean_size": 4.8, "mean_absolute_difference_in_changes_between_members_as_percent_of_their_mean_size": 3.9}, "RPBE-D3 against r²SCAN+rVV10": {"on_each_member's_sign": {"agree": 4, "disagree": 0}, "on_each_pair's_order": {"agree": 3, "disagree": 0, "too_close_to_tell": 3}, "mean_difference": 0.075, "mean_absolute_difference_as_percent_of_the_mean_size": 13.1, "mean_absolute_difference_in_changes_between_members_as_percent_of_their_mean_size": 23.5}, "HSE06-D3 against r²SCAN+rVV10": {"on_each_member's_sign": {"agree": 4, "disagree": 0}, "on_each_pair's_order": {"agree": 3, "disagree": 0, "too_close_to_tell": 3}, "mean_difference": 0.02, "mean_absolute_difference_as_percent_of_the_mean_size": 4.4, "mean_absolute_difference_in_changes_between_members_as_percent_of_their_mean_size": 10.1}, "ωB97M-V against r²SCAN+rVV10": {"on_each_member's_sign": {"agree": 4, "disagree": 0}, "on_each_pair's_order": {"agree": 3, "disagree": 0, "too_close_to_tell": 3}, "mean_difference": 0.055, "mean_absolute_difference_as_percent_of_the_mean_size": 10.5, "mean_absolute_difference_in_changes_between_members_as_percent_of_their_mean_size": 16.8}}}]}